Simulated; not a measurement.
{"series": "Adsorption of RuO4 on fluorinated crystalline oxides, beyond DFT", "what_changes": "the oxide", "about": "These values are gathered from the members' own records, and the series may have further members that aren't given here. A pair of members is compared in the methods that have both. The methods disagree on it if two put it in opposite orders, each by more than any stated margin, and it's otherwise too close to tell if one is within that margin. Signs are counted likewise. A percentage is null where the mean size is within the margin. Agreement between methods doesn't show that they're right.", "quantities": [{"quantity": "adsorption energy, in eV", "methods_and_checks": ["Plane-wave PAW DFT, with one adsorbate in a periodic slab's cell. A learned potential proposed the poses, r²SCAN+rVV10 relaxed the best, and the other functionals took its lowest structure, which they relaxed again on metals and left as it was elsewhere, so another form may be lower in them. Each value is for the lowest structure found in which the adsorbate stays whole, counted from the clean slab and the free adsorbate, and is negative for binding. A member that reacted in every start, or in effect in its lowest structure, is missing. Reactions weren't searched for and no barrier was calculated, so a member with no remark on a lower product may be only metastable too. Members can also differ in their cell, as each one's coverage shows, and unlike surfaces in their slab's thickness and in how fully they're ended. The methods beyond DFT are single points on r²SCAN+rVV10's structures. The RPA takes the whole slab and PBEsol's orbitals, and rSE adds renormalised single excitations. A CCSD(T)-corrected value is RPA+rSE's on the slab, or failing that r²SCAN+rVV10's, plus CCSD(T)'s difference from it on a capped cluster."], "members": [{"member": "fluorinated α-Al₂O₃(0001), with 15.3 bridging F per nm²", "note": "0.7 per nm²; no bond to the surface; in r²SCAN+rVV10 its class is unchecked against measurements; in RPA+rSE its class is unchecked against measurements", "RPA+rSE": -0.28, "RPA": -0.21, "r²SCAN+rVV10": -0.32, "rev-vdW-DF2": -0.23, "RPBE-D3": -0.32, "HSE06-D3": -0.39, "ωB97M-V": -0.31}, {"member": "α-cristobalite SiO₂(101) with 4.9 F per nm²", "note": "0.6 per nm²; no bond to the surface; in r²SCAN+rVV10 its class is unchecked against measurements; in CCSD(T) its class is unchecked against measurements", "CCSD(T)-corrected": -0.34, "RPA+rSE": -0.35, "RPA": -0.27, "r²SCAN+rVV10": -0.38, "rev-vdW-DF2": -0.26, "RPBE-D3": -0.35, "HSE06-D3": -0.39, "ωB97M-V": -0.36}, {"member": "fluorinated monoclinic HfO₂(-111), with 18.3 F per nm²", "note": "0.8 per nm²; O bonded to the surface's Hf at 2.33 Å, with 1 Hf–F bond of the slab opened; counted from a metastable form of the clean slab; in r²SCAN+rVV10 its class is unchecked against measurements; in RPA+rSE its class is unchecked against measurements", "RPA+rSE": -0.67, "RPA": -0.59, "r²SCAN+rVV10": -0.7, "rev-vdW-DF2": -0.44, "RPBE-D3": -0.37, "HSE06-D3": -0.75, "ωB97M-V": -0.68}], "agreement": {"margin": 0.05, "all methods": {"on_each_member's_sign": {"agree": 3, "disagree": 0}, "on_each_pair's_order": {"agree": 0, "disagree": 0, "too_close_to_tell": 3}}, "RPA against RPA+rSE": {"on_each_member's_sign": {"agree": 3, "disagree": 0}, "on_each_pair's_order": {"agree": 3, "disagree": 0}, "mean_difference": 0.0767, "mean_absolute_difference_as_percent_of_the_mean_size": 17.7, "mean_absolute_difference_in_changes_between_members_as_percent_of_their_mean_size": 2.6}, "r²SCAN+rVV10 against RPA+rSE": {"on_each_member's_sign": {"agree": 3, "disagree": 0}, "on_each_pair's_order": {"agree": 3, "disagree": 0}, "mean_difference": -0.0333, "mean_absolute_difference_as_percent_of_the_mean_size": 7.7, "mean_absolute_difference_in_changes_between_members_as_percent_of_their_mean_size": 2.6}, "rev-vdW-DF2 against RPA+rSE": {"on_each_member's_sign": {"agree": 3, "disagree": 0}, "on_each_pair's_order": {"agree": 2, "disagree": 0, "too_close_to_tell": 1}, "mean_difference": 0.123, "mean_absolute_difference_as_percent_of_the_mean_size": 28.5, "mean_absolute_difference_in_changes_between_members_as_percent_of_their_mean_size": 46.2}, "RPBE-D3 against RPA+rSE": {"on_each_member's_sign": {"agree": 3, "disagree": 0}, "on_each_pair's_order": {"agree": 0, "disagree": 0, "too_close_to_tell": 3}, "mean_difference": 0.0867, "mean_absolute_difference_as_percent_of_the_mean_size": 26.2, "mean_absolute_difference_in_changes_between_members_as_percent_of_their_mean_size": 87.2}, "HSE06-D3 against RPA+rSE": {"on_each_member's_sign": {"agree": 3, "disagree": 0}, "on_each_pair's_order": {"agree": 2, "disagree": 0, "too_close_to_tell": 1}, "mean_difference": -0.0767, "mean_absolute_difference_as_percent_of_the_mean_size": 17.7, "mean_absolute_difference_in_changes_between_members_as_percent_of_their_mean_size": 17.9}, "ωB97M-V against RPA+rSE": {"on_each_member's_sign": {"agree": 3, "disagree": 0}, "on_each_pair's_order": {"agree": 2, "disagree": 0, "too_close_to_tell": 1}, "mean_difference": -0.0167, "mean_absolute_difference_as_percent_of_the_mean_size": 3.8, "mean_absolute_difference_in_changes_between_members_as_percent_of_their_mean_size": 5.1}}}]}